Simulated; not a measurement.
{"material": "Pm-3m HfRu(110) on F-43m GaAs(110)", "family": "metals on semiconductors and insulators", "design": {"substrate": "GaAs", "film": "HfRu", "fit": 1}, "method": "One abrupt interface between two stoichiometric slabs in vacuum, at 0 K, with the film strained to the substrate. Indices are on the axes of each space group's standard setting. Each crystal was relaxed beforehand in r²SCAN+rVV10 in VASP. The learned potential PET-MAD ranked its faces and endings, and with D3 chose the arrangement, and but for magnetic metals and some other magnets set the film's thinning and inner displacements and each slab's far face, which DFT holds as they are. r²SCAN+rVV10 in our DFT code (PAW, 480 eV, dipole correction) relaxed up to 6 Å on each side of the interface, and the same atoms of each slab alone, for up to three pairs of endings. The values are those of the pair with the highest work of separation less the cost of its two cuts, which is the potential's less what the bare slabs gain in DFT. Band edges are those of the unstrained bulk crystals in HSE06, plus any spin–orbit shift from r²SCAN in VASP, lined up by the atoms' potentials in each slab's middle, and followed to the interface along any field there.", "check_against_measurements": {"summary": "The barriers were compared with published measurements on 249 pairs, whatever face was measured and with a pair's two barriers related by its measured gap, and were 0.45 eV off for electrons and 0.53 for holes (root mean square), with the largest misses on wide gaps. Their differences between two substrates under one metal beat predicting none, though for electrons only narrowly without the gaps of over 5 eV, but those between two metals on one substrate didn't: they were 0.44 eV off against 0.38, though 70% of those measured at 0.2 eV or more had the right sign. The works were compared with those of 62 pairs, mostly from liquid drops on ceramics or glass and then raised by 28% (the median by which the solid metals' calculated surface energies exceed their liquids' measured surface tensions), and were 0.76 J/m² too high on average, most of all on nitrides, SiC and diamond, and their differences were worse than predicting none (1.04 against 0.54 J/m²). The dipole is unchecked. Where two metals' barriers were calculated to differ by 0.65 eV or more, the measured difference was typically a third of that, so a ranking of metals is the calculation's, and may not hold in real contacts. The 25 electron barriers that were calculated at 0.6 eV or less, with 1.5 eV or more for holes, were 0.5 eV too low on average. About a fifth of the library was added after this comparison: most of its magnets, ordered alloys and semimetals, every crystal of over 24 atoms, and those with Pr, Nd or a noble gas. Eleven electron barriers with those metals, seven of them Cr's, were then 0.77 eV off, or 0.43 without Cr on BN, which was 2.2 eV too low. Three more were stopped unfinished.", "properties": {"electron barrier": {"bar": "missed, with an error in a change of substrate of 0.63 eV, against a bar of 0.40 and 1.31 for predicting no change", "least_change_taken_as_resolved": "0.65 eV"}, "hole barrier": {"bar": "missed, with an error in a change of substrate of 0.80 eV, against a bar of 0.40 and 1.71 for predicting no change", "least_change_taken_as_resolved": "0.8 eV"}}, "failed": {"a barrier's change between two metals on one substrate": "an error of 0.44 eV, against a bar of 0.40 and 0.38 for predicting no change", "work of separation": "an error in a change of 1.04 J/m², against a bar of 0.45 and 0.54 for predicting no change"}}, "known_limit": "Against measurements of liquid metals on crystals with a gap, this method's works of separation did worse than predicting no change. They are those of ideal, clean faces, and can be many times the measured ones, above all on diamond, SiC and nitrides. Our DFT code often warns that a k-mesh, which is shifted off Γ, lacks the crystal's symmetry. For 107 bulk crystals with that warning, the HSE06 gaps were within 0.1 eV of VASP's. Its effect on the slabs is untested.", "warnings": ["Nothing tests how far the two crystals would react in time, or whether this interface could be grown. Other faces, endings or oxygen contents can give very different values."], "substrate": {"formula": "GaAs", "space_group": "F-43m", "lattice_lengths_A": [5.65, 5.65, 5.65], "face": "(110)", "cells_in_the_ending": 1, "outer_planes_before_relaxing": "GaAs, GaAs at 2.0 Å", "on_the_relaxed_bare_face": "each element's outermost atom lies at a depth of 0.0 Å for As and 0.7 Å for Ga", "hse06_gap_eV": 1.31, "r2scan_rvv10_gap_without_spin_orbit_coupling_eV": 1.02, "spin_orbit_coupling_included": true, "bare_ionisation_energy_eV": 5.17, "bare_electron_affinity_eV": 3.86}, "film": {"formula": "HfRu", "space_group": "Pm-3m", "lattice_lengths_A": [3.219, 3.219, 3.219], "face": "(110)", "cells_in_the_ending": 1, "outer_planes_before_relaxing": "HfRu, HfRu at 2.3 Å", "on_the_relaxed_bare_face": "each element's outermost atom lies at a depth of 0.0 Å for Hf and 0.2 Å for Ru", "note": "The lattice lengths are the unstrained crystal's, and the bare levels the strained film's.", "bare_work_function_eV": 4.44}, "fit": "3 cells of HfRu(110) on 2 of GaAs(110), with [1-11] along [001], in 45.1 Å² and 84 atoms; the film is strained by +1.3% and +1.3% in the plane and −0.9% along its normal", "values": {"electron_barrier_eV": 0.51, "hole_barrier_eV": 0.79, "work_of_separation_J_per_m2": 2.72, "shortest_distance_across_A": 2.48, "interface_dipole_eV": 0.06}, "standard_errors": {}, "definitions": {"electron_barrier_eV": "The substrate's conduction edge less the Fermi level.", "hole_barrier_eV": "The Fermi level less the substrate's valence edge.", "work_of_separation_J_per_m2": "The energy to part the interface into two relaxed slabs, with the film still strained.", "shortest_distance_across_A": "The shortest distance between an atom of the substrate and one of the film.", "interface_dipole_eV": "How far joining raises the film's levels against the substrate's, from where a common vacuum level puts them."}, "search": ["the learned potential PET-MAD, with D3's dispersion, relaxed 32 placings, and has a work of separation of 2.68 J/m² for this one", "GaAs ends, before relaxing and in one cell of its face, in GaAs, GaAs at 2.0 Å", "HfRu ends, before relaxing and in one cell of its face, in HfRu, HfRu at 2.3 Å"], "other_endings": [], "bonding": "shortest distance across 2.48 Å (Ru–Ga, the film's atom first); contacts within 1.17 times their covalent radii and 0.7 Å of both atoms' shortest: Ru–Ga 4.4 per nm² at 2.48–2.56 Å, Ru–As 4.4 per nm² at 2.54–2.65 Å, Hf–As 8.9 per nm² at 2.76–3.00 Å, Hf–Ga 8.9 per nm² at 2.84–3.18 Å", "structure": {"cell_A": [[0.0, 5.65, 0.0], [-7.99, 0.0, 0.0], [0.0, 0.0, 50.4]], "symbols": "Ga As Ga As Ga As Ga As Ga As Ga As Ga As Ga As Ga As Ga As Ga As Ga As Ga As Ga As Ga As Ga As Ga As Ga As Ga As Ga As Ga As Ga As Ga As Ga As Hf Ru Hf Ru Hf Ru Hf Ru Hf Ru Hf Ru Hf Ru Hf Ru Hf Ru Hf Ru Hf Ru Hf Ru Hf Ru Hf Ru Hf Ru Hf Ru Hf Ru Hf Ru", "substrate_atoms": 48, "positions_from_the_learned_potential_A": [[-2.0, 2.42, 7.99], [-4.0, 1.23, 7.33], [-4.0, 0.01, 9.48], [-2.0, 4.25, 9.58], [-2.0, 2.81, 11.58], [-4.0, 1.39, 11.54], [-3.99, 0.0, 13.56], [-2.0, 4.24, 13.56], [-2.0, 2.82, 15.56], [-3.99, 1.41, 15.56], [-3.99, 0.0, 17.55], [-2.0, 4.24, 17.55], [-2.0, 2.82, 19.55], [-3.99, 1.41, 19.55], [-3.99, 0.0, 21.55], [-2.0, 4.24, 21.55], [-2.0, 2.82, 23.55], [-3.99, 1.41, 23.55], [-4.0, 5.63, 25.52], [-1.99, 4.25, 25.54], [-1.98, 2.79, 27.48], [-4.0, 1.43, 27.49], [-3.93, 0.35, 29.63], [-2.06, 4.11, 29.56], [-6.0, 2.42, 7.99], [-0.01, 1.23, 7.33], [-0.0, 0.01, 9.48], [-6.0, 4.25, 9.58], [-5.99, 2.81, 11.58], [-0.0, 1.39, 11.54], [-7.99, 0.0, 13.56], [-5.99, 4.24, 13.56], [-5.99, 2.82, 15.56], [0.0, 1.41, 15.56], [0.0, 0.0, 17.55], [-5.99, 4.24, 17.55], [-5.99, 2.82, 19.55], [-7.99, 1.41, 19.55], [-7.99, 0.0, 21.55], [-5.99, 4.24, 21.55], [-5.99, 2.82, 23.55], [0.0, 1.41, 23.55], [-7.98, 5.65, 25.52], [-6.0, 4.23, 25.56], [-5.99, 2.84, 27.57], [-7.98, 1.4, 27.53], [-0.1, 5.65, 29.5], [-5.98, 4.16, 29.64], [-2.43, 0.33, 43.07], [-5.1, 5.03, 42.87], [-3.76, 4.09, 40.82], [-3.76, 1.27, 40.78], [-2.43, 0.32, 38.51], [-5.1, 5.03, 38.51], [-3.76, 4.09, 36.26], [-3.76, 1.27, 36.27], [-2.42, 0.31, 33.96], [-5.1, 5.03, 34.0], [-3.81, 4.0, 31.64], [-3.71, 1.27, 31.91], [-5.09, 2.21, 43.07], [-7.76, 1.26, 42.87], [-6.43, 0.32, 40.82], [-6.43, 3.15, 40.78], [-5.1, 2.21, 38.51], [-7.76, 1.27, 38.51], [-6.43, 0.32, 36.26], [-6.43, 3.14, 36.27], [-5.09, 2.21, 34.0], [-7.76, 1.26, 33.98], [-6.35, 0.39, 31.7], [-6.46, 3.12, 31.85], [-7.76, 4.09, 43.07], [-2.43, 3.15, 42.87], [-1.1, 2.21, 40.82], [-1.1, 5.03, 40.78], [-7.76, 4.09, 38.51], [-2.43, 3.15, 38.51], [-1.1, 2.21, 36.25], [-1.1, 5.03, 36.26], [-7.76, 4.09, 33.96], [-2.42, 3.16, 33.97], [-1.1, 2.21, 31.6], [-1.07, 5.07, 31.8]], "relaxed_positions_A": [[-2.0, 2.42, 7.99], [-4.0, 1.23, 7.33], [-4.0, 0.01, 9.48], [-2.0, 4.25, 9.58], [-2.0, 2.81, 11.58], [-4.0, 1.39, 11.54], [-3.99, 0.0, 13.56], [-2.0, 4.24, 13.56], [-2.0, 2.82, 15.56], [-3.99, 1.41, 15.56], [-3.99, 0.0, 17.55], [-2.0, 4.24, 17.55], [-2.0, 2.82, 19.55], [-3.99, 1.41, 19.55], [-3.99, 0.0, 21.55], [-2.0, 4.24, 21.55], [-2.0, 2.82, 23.55], [-3.99, 1.41, 23.55], [-4.0, 5.64, 25.53], [-1.99, 4.24, 25.55], [-1.98, 2.78, 27.51], [-4.01, 1.43, 27.51], [-3.95, 0.31, 29.65], [-2.05, 4.12, 29.57], [-6.0, 2.42, 7.99], [-0.01, 1.23, 7.33], [-0.0, 0.01, 9.48], [-6.0, 4.25, 9.58], [-5.99, 2.81, 11.58], [-0.0, 1.39, 11.54], [-7.99, 0.0, 13.56], [-5.99, 4.24, 13.56], [-5.99, 2.82, 15.56], [0.0, 1.41, 15.56], [0.0, 0.0, 17.55], [-5.99, 4.24, 17.55], [-5.99, 2.82, 19.55], [-7.99, 1.41, 19.55], [-7.99, 0.0, 21.55], [-5.99, 4.24, 21.55], [-5.99, 2.82, 23.55], [0.0, 1.41, 23.55], [-7.98, 5.65, 25.53], [-6.0, 4.23, 25.55], [-6.0, 2.86, 27.57], [-7.98, 1.41, 27.53], [-0.11, 5.67, 29.52], [-5.99, 4.19, 29.63], [-2.42, 0.32, 43.07], [-5.09, 5.02, 42.86], [-3.76, 4.08, 40.81], [-3.76, 1.26, 40.77], [-2.43, 0.32, 38.5], [-5.09, 5.02, 38.5], [-3.76, 4.09, 36.26], [-3.76, 1.26, 36.27], [-2.42, 0.3, 33.98], [-5.1, 5.02, 34.02], [-3.82, 3.97, 31.68], [-3.7, 1.28, 31.91], [-5.09, 2.2, 43.07], [-7.75, 1.25, 42.86], [-6.42, 0.32, 40.81], [-6.42, 3.14, 40.77], [-5.09, 2.2, 38.5], [-7.76, 1.26, 38.5], [-6.43, 0.31, 36.25], [-6.43, 3.14, 36.27], [-5.09, 2.21, 34.02], [-7.76, 1.25, 33.99], [-6.34, 0.4, 31.73], [-6.49, 3.08, 31.86], [-7.75, 4.08, 43.07], [-2.43, 3.14, 42.86], [-1.1, 2.2, 40.81], [-1.1, 5.03, 40.77], [-7.76, 4.08, 38.5], [-2.43, 3.14, 38.5], [-1.1, 2.2, 36.25], [-1.1, 5.03, 36.27], [-7.76, 4.08, 33.97], [-2.42, 3.15, 33.99], [-1.11, 2.19, 31.63], [-1.05, 5.08, 31.83]], "largest_force_eV_per_A": 0.018}, "run_times": ["structure search with the learned potential PET-MAD and D3 (84 atoms): 126 s on 16 vCPUs (AMD EPYC).", "r²SCAN+rVV10 potentials and edges of a bulk crystal in our DFT code (2 atoms): 9 s on 16 vCPUs (Intel Xeon).", "HSE06 band edges of a bulk crystal in our DFT code (2 atoms): 11 s on 16 vCPUs (Intel Xeon).", "r²SCAN+rVV10 relaxation of a slab in our DFT code, 3 runs (36 to 84 atoms): 56 to 425 s each on 16 vCPUs (Intel Xeon).", "r²SCAN+rVV10 single point of a slab in our DFT code, 3 runs (36 to 84 atoms): 35 to 372 s each on 16 vCPUs (AMD EPYC, Intel Xeon)."]}